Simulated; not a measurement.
{"series": "A film of polar (Pca2₁) Hf₀.₅Zr₀.₅O₂ (001), 8 cation planes thick, at the polar bulk's lattice, between RuAl(110) electrodes, polarised upwards, with one O vacancy", "what_changes": "the defect's depth, from the bottom", "about": "These values are gathered from the members' own records, and the series may have further members that aren't given here. A pair of members is compared in the methods that have both. The methods disagree on it if two put it in opposite orders, each by more than any stated margin, and it's otherwise too close to tell if one is within that margin. Signs are counted likewise. A percentage is null where the mean size is within the margin. Agreement between methods doesn't show that they're right.", "quantities": [{"quantity": "the energy to make the defect, in eV, against half of O₂", "methods_and_checks": ["Each is a shorted, periodic stack at 0 K, relaxed in r²SCAN+rVV10 in VASP from one domain, with interfaces that the learned potential PET-MAD proposed. The other methods are single points on that structure. The electrodes are strained onto the film, by amounts and in cells that can differ between members. An alloy is one ordered arrangement. A stack with an electrode of pure Fe, Co or Ni has collinear spin, and any other has no spin, even if it's magnetic. A defect can trade electrons with the electrodes, and a charged one is then a sheet of charge, which can cost more than a dilute one would. These energies have no measured values to be checked against. Faces of nearly the same energy can have very different barriers, and the search can miss a lower one. Between HfO₂, Hf₀.₅Zr₀.₅O₂ and ZrO₂ on one electrode, beyond the usual shift between those films, 30% of the barriers differed by over 0.25 eV (14% of their mean), and the worst by 2.5 eV, which can reverse the change on switching. So such a difference may come from the face that was found, and not from the film or electrode."], "members": [{"member": "in the outermost layer at the bottom face", "note": "There is one in 79 Å², and the emptied site is -1.2 Å above the bottom cation plane.", "r²SCAN+rVV10": 3.94, "PBEsol": 3.64, "LDA": 4.06, "RPBE": 3.18}, {"member": "in the outermost layer at the top face", "note": "There is one in 79 Å², and the emptied site is 18.4 Å above the bottom cation plane.", "r²SCAN+rVV10": 3.99, "PBEsol": 3.63, "LDA": 4.09, "RPBE": 3.17}], "agreement": {"margin": 0.05, "all methods": {"on_each_member's_sign": {"agree": 2, "disagree": 0}, "on_each_pair's_order": {"agree": 0, "disagree": 0, "too_close_to_tell": 1}}, "PBEsol against r²SCAN+rVV10": {"on_each_member's_sign": {"agree": 2, "disagree": 0}, "on_each_pair's_order": {"agree": 0, "disagree": 0, "too_close_to_tell": 1}, "mean_difference": -0.33, "mean_absolute_difference_as_percent_of_the_mean_size": 8.3, "mean_absolute_difference_in_changes_between_members_as_percent_of_their_mean_size": 120.0}, "LDA against r²SCAN+rVV10": {"on_each_member's_sign": {"agree": 2, "disagree": 0}, "on_each_pair's_order": {"agree": 0, "disagree": 0, "too_close_to_tell": 1}, "mean_difference": 0.11, "mean_absolute_difference_as_percent_of_the_mean_size": 2.8, "mean_absolute_difference_in_changes_between_members_as_percent_of_their_mean_size": 40.0}, "RPBE against r²SCAN+rVV10": {"on_each_member's_sign": {"agree": 2, "disagree": 0}, "on_each_pair's_order": {"agree": 0, "disagree": 0, "too_close_to_tell": 1}, "mean_difference": -0.79, "mean_absolute_difference_as_percent_of_the_mean_size": 19.9, "mean_absolute_difference_in_changes_between_members_as_percent_of_their_mean_size": 120.0}}}]}